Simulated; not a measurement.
{"reaction": "PtCl2(CO)2 + SiH2Cl2 → Pt(SiH2Cl)Cl3(CO)2", "what": "Oxidative addition in the gas: the metal inserts into the Si–Cl bond of SiH2Cl2.", "about": "One reaction of two uncharged molecules in the gas. The first is a precursor for atomic layer or chemical vapour deposition, a fragment of one or the product of its earlier exchanges, and the other a co-reactant, etchant, by-product or radical that it may meet. Such reactions run where doses overlap, and are only analogues of those on a surface. The reaction was listed by rule, so the same pair may react faster in another way, and its molecules may never have been made. Each is taken as a monomer, though some, such as BH3 and many of Al's, dimerise. Formulas show which atoms are joined, and no multiple bonds.", "method": {"program": "PySCF 2.15.1, in Gaussian basis sets with density fitting. Elements beyond Kr have scalar-relativistic core potentials, and lighter ones no relativity.", "search": "The learned potential OrbMol-v2 searched each molecule's shapes, conformers and spins. It sought the path from random guesses with the bonds half made, and by drawing the free molecules together, and followed each saddle down on both sides. Isomers of one complex are taken to interconvert freely.", "structures": "The lowest few forms of each molecule and the lowest path's saddles were relaxed in ωB97X-D3(BJ), in def2-TZVP with def2-SVP on C and H. So were that path's intermediates, and the reactants' complex and the deepest one where the potential binds them by over 34 kJ/mol, in one whole spin. That functional also gave the harmonic vibrations (by finite differences), the dipoles, the Mayer bond orders and the Hirshfeld charges, whose free atoms are spherical, spin-restricted Hartree–Fock ones.", "energies": "Single points on those structures in def2-TZVPD, with no counterpoise correction. ωB97M-V is the main method, and each molecule has the spin that is lowest in it. Open shells are unrestricted, and so is a singlet saddle, pair's complex or molecule with a partly filled d shell, where ωB97X-D3(BJ) finds that lower. Those states were tested for stability only in that functional, from which the others start. The d⁰ molecules of Cr, Ru and Os were tested too, unless a doubt says otherwise, but are taken as open shells only where all four functionals prefer that by 8 kJ/mol or more, since exact exchange favours it. Other singlet molecules are restricted and untested. r²SCAN has no exact exchange, and usually puts barriers too low. Spin–orbit coupling is left out, but for the levels of free O, OH and halogen atoms, which are from separate first-order PBE0 runs in our DFT code.", "CCSD(T)": "On restricted Hartree–Fock orbitals with a frozen core, in def2-TZVPP, plus MP2's change on going to def2-QZVPP. It isn't extrapolated to a complete basis. Transition metals' outer s and p shells, and the d shells of Ga to Br and In to I, are correlated in these valence bases with no counterpoise correction, which overbinds their saddles and complexes (by up to 26 kJ/mol, or 39%, in a few tests in MP2).", "thermal_terms": "Ideal gases at 1 bar, of rigid rotors with unscaled harmonic vibrations, each in one conformer. The entropy of modes under about 100 cm⁻¹ is damped by Grimme's formula. All the methods share these terms.", "rates": "Transition-state theory from the free reactants over each saddle, with Eckart's tunnelling. That is in series with their meeting, as hard spheres 5 Å across, and with the products' parting, by detailed balance with such a meeting (or for a single product, with its falling apart at kT/h). They're forward rates, in the limit of high pressure, with any complex in a steady state. An error of 10 kJ/mol changes one eightfold at 300 °C. The shared entropies' error can be tenfold too, and isn't in the spread."}, "known_errors": ["Against measurements on small molecules, ωB97M-V missed three of our five marks. Its reaction enthalpies are off by 7 kJ/mol on average (8%) in 27 cases with no transition metal, which passed, and by 20 (24%) in 14 with one, which missed. Its 16 rates of abstraction are off threefold on average, which passed. Its 12 other rates are off twentyfold, and their changes between like cases by 106%, which missed. The worst are its only two of transition metals: Ti(NMe2)4 with NH3 is ten million times too slow, for no known reason, and Fe(CO)4 with H2, which changes spin, 20,000 times too fast. Its 20 activation energies are off by 7 kJ/mol (42%), which missed. In that order CCSD(T), which lacks that Ti case, is off by 6%, 16%, elevenfold, eightfold and 21%. Four more cases have no calculated rate. Nearly all the rates are of silanes and germanes, and none is of Mo, W, Ru, Rh or Ir, nor of an exchange between centres, a silylation, an addition to an oxo or a transfer of O.", "In 47 random cases with a rate, most of them small, a separate search from other random starts gave one over ten times higher in 1 (2%), by 300,000 times, and over ten times lower in 2.", "DFT refines only the potential's lowest saddle for a stage, unless that fails. "], "molecules": {"PtCl2(CO)2": {"spin": "singlet", "charges_e": ["Pt +0.33"], "dipole_D": 5.68, "symmetry_number": 2}, "SiH2Cl2": {"spin": "singlet", "reacting_bonds": ["Si–Cl 2.04 Å, order 1.18"], "charges_e": ["Si +0.35"], "dipole_D": 1.23, "symmetry_number": 2}, "Pt(SiH2Cl)Cl3(CO)2": {"spin": "singlet", "reacting_bonds": ["Pt–Si 2.35 Å, order 0.73", "Pt–Cl 2.31 Å, order 0.80"], "charges_e": ["Pt +0.39"], "dipole_D": 2.43, "symmetry_number": 1}}, "the_parted_bond_in_the_product": "Si–Cl 3.28 Å, order 0.06", "reaction_enthalpy_at_298_K_kJ_mol": {"ωB97M-V": 114.0, "PW6B95-D3(BJ)": 123.2, "PBE0-D3(BJ)": 128.1, "r²SCAN-D4": 134.2, "CCSD(T)": 116.5, "range": "20.2 kJ/mol, 16% of their mean size", "signs": "agree"}, "of_which_zero_point_kJ_mol": -1.7, "reaction_entropy_at_298_K_J_mol_K": -150.8, "ωB97M-V_reaction_free_energy_at_1_bar_kJ_mol": {"100 °C": 171.3, "200 °C": 187.6, "300 °C": 203.8, "400 °C": 219.9}, "paths": [{"whole_spin": "singlet", "tries": 192, "path": "The lowest that one search found. A lower one may exist.", "another_search": "Those tries were in two searches, and the other's path is 0.9 powers of ten slower at 300 °C in ωB97M-V.", "stages": [{"saddle_between": "the reactants' complex and the product, by descents in DFT", "imaginary_mode_cm-1": "142i", "enthalpy_over_the_free_reactants_at_298_K_kJ_mol": {"ωB97M-V": 187.4, "PW6B95-D3(BJ)": 182.4, "PBE0-D3(BJ)": 179.4, "r²SCAN-D4": 176.2, "CCSD(T)": 189.8, "range": "13.6 kJ/mol, 7% of their mean size", "signs": "agree"}, "of_which_zero_point_kJ_mol": 1.1, "entropy_at_298_K_J_mol_K": -172.6, "parting": ["Si–Cl 2.24 Å, order 0.85"], "forming": ["Pt–Si 2.65 Å, order 0.37", "Pt–Cl 2.48 Å, order 0.35"], "charge_on_the_first_reactants_atoms_e": 0.1, "structure_Å": "Pt 0.00 0.00 0.00; C -1.60 -0.78 -0.65; O -2.60 -1.17 -0.99; C 0.54 0.84 -1.65; O 0.87 1.35 -2.59; Cl 0.22 2.31 0.74; Cl -0.57 -0.84 2.06; Cl 2.38 -0.31 0.62; Si 1.42 -2.24 0.03; H 2.00 -2.94 1.18; H 2.10 -2.29 -1.27; Cl -0.23 -3.47 -0.31"}]}], "rates": {"°C": [100, 200, 300, 400], "log10_rate_constant_cm3_per_molecule_and_s": {"ωB97M-V": [-41.8, -36.1, -32.4, -29.8], "PW6B95-D3(BJ)": [-41.1, -35.6, -32.0, -29.4], "PBE0-D3(BJ)": [-40.6, -35.2, -31.7, -29.2], "r²SCAN-D4": [-40.2, -34.9, -31.4, -28.9], "CCSD(T)": [-42.1, -36.4, -32.6, -30.0], "range": [1.9, 1.5, 1.2, 1.1]}, "ωB97M-V_log10_chance_per_collision": [-32.2, -26.6, -22.9, -20.3], "ωB97M-V_limited_at_300_°C_by": "a saddle", "ωB97M-V_tunnelling_factor_at_the_highest_saddle": [1.0, 1.0, 1.0, 1.0]}, "doubts": ["A single product has to lose its energy in collisions, so at a reactor's low pressure the rate can be far lower, or the product may fall apart in another way.", "Some of these results are doubtful; see the notes after them."], "notes_on_the_results": {"doubts": ["On the potential the singlet saddle's descent towards the products stops in a strained form, about 33 kJ/mol over them. The way between the two wasn't sought, so the barrier may be higher."]}, "run_times": ["search over shapes, conformers and spins, with the learned potential OrbMol-v2, 3 runs (5 to 12 atoms): 13 to 55 s each on 4 vCPUs (AMD EPYC, Intel Xeon).", "ωB97X-D3(BJ) relaxations and vibrations, and single points in four functionals, in PySCF, 2 runs (7 to 12 atoms): 1,188 to 2,332 s each on 16 vCPUs (AMD EPYC).", "ωB97X-D3(BJ) relaxations and vibrations, and single points in four functionals, in PySCF (5 atoms): 66 s on 4 vCPUs (AMD EPYC).", "search for a reaction's path, with the learned potential OrbMol-v2, 2 runs (12 atoms): 298 to 461 s each on 16 vCPUs (Intel Xeon).", "ωB97X-D3(BJ) saddle search and vibrations, and single points in four functionals, in PySCF, 2 runs (12 atoms): 2,879 to 3,251 s each on 16 vCPUs (AMD EPYC).", "CCSD(T) in a triple-zeta basis, and MP2 in that and a quadruple-zeta one, in PySCF, 3 runs (12 atoms): 4,009 to 6,580 s each on 32 vCPUs (AMD EPYC).", "CCSD(T) in a triple-zeta basis, and MP2 in that and a quadruple-zeta one, in PySCF (7 atoms): 822 s on 16 vCPUs (AMD EPYC).", "CCSD(T) in a triple-zeta basis, and MP2 in that and a quadruple-zeta one, in PySCF (5 atoms): 63 s on 4 vCPUs (AMD EPYC)."]}